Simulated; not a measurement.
{"formula": "CmMo2O7F", "space_group": "P2/c", "property": "orbital make-up of the electronic states", "method": {"name": "r²SCAN, with Löwdin's projections of the states", "program": "our DFT code", "known_error": "In our tests on 61 crystals, our DFT code and VASP agreed within 0.05 eV on a centre and 1 point on a share nine times in ten, but another choice of orbitals often changes a share by 10 to 60% of itself, and typically moves a centre by 0.1 eV, or by 0.3 for an early metal's d and 0.7 for a metal's p."}, "notes": ["Our DFT code projects the states on free atoms' orbitals, made orthogonal by Löwdin's method, and our own script averages over energy, so counts and shares are approximate.", "A shell's centre is the mean energy of the middle 80% of its filled states, over all its element's atoms, and its marks are the means around their 10% and 90% points. Its count includes its share of the bonds, so a formally empty shell has one too.", "What a shell has below the lowest energy that is counted, as in the 2s bands of N, O and F, is left out, so its count can be short.", "Energies are from the valence-band top, and states are counted down to −12 eV. A shell may have gaps between its marks, so its centre is a mean and needn't be a level. Weight in a distant band can pull a mark far out, and the centre too.", "In reality the 5f states of Cm are much changed by spin–orbit coupling and by correlation, which are left out, so their figures are only a rough guide.", "The shares of the highest filled and the lowest empty state are means over any states that are degenerate with them. Those within 0.3 eV can differ, since a flatter band nearby can outweigh that state.", "The rest of the states lies in shells that aren't named, such as most elements' outer s, or in no orbital, as between the atoms. Most metals' empty p shells aren't projected on, so their neighbours' counts and shares take in part of that weight.", "The d shell of Cm is wide enough to take in part of the neighbours' states, so its weight in the filled states can be too high.", "The remaining notes are on the crystal's structure and ground state.", "Nearly all the compounds of Cm from which the hull is built are copies of like elements' compounds, so a missing competing phase is likelier than usual.", "The gap in r²SCAN is typically 20 to 30% too narrow, by our tests.", "With spin–orbit coupling a gap in r²SCAN is usually too narrow, so it needn't be nearer the real one than the gap without.", "r²SCAN can choose the wrong magnetic order, or give one to a crystal that really has none."], "caution": "The crystal's structure or ground state is in some doubt; see the notes after the results.", "structure": {"cell": {"a": 4.476, "b": 6.728, "c": 11.41, "beta": 90.69}, "sites": [["Cm", "2e", 0, 0.1928, 0.25], ["Mo", "4g", 0.1057, 0.3388, 0.5955], ["O", "2e", 0, 0.5591, 0.25], ["O", "4g", 0.0014, 0.3541, 0.4364], ["O", "4g", 0.0198, 0.0918, 0.6264], ["O", "4g", 0.4846, 0.3489, 0.5988], ["F", "2f", 0.5, 0.2048, 0.25]], "relaxed_in": "r²SCAN", "starting_structure": "a guess, made by putting other elements into another crystal's structure, with its cell estimated from like compounds, by learned potentials and a fit to DFT's volumes"}, "values": {"filled_shells": {"Cm 6d": {"electrons_per_atom": 1.0, "centre_eV": -3.89, "lower_mark_eV": -5.5, "upper_mark_eV": -1.8}, "Cm 5f": {"electrons_per_atom": 7.1, "centre_eV": -0.48, "lower_mark_eV": -2.1, "upper_mark_eV": -0.1}, "Mo 4d": {"electrons_per_atom": 3.4, "centre_eV": -4.59, "lower_mark_eV": -5.8, "upper_mark_eV": -3.1}, "O 2p": {"electrons_per_atom": 4.7, "centre_eV": -2.92, "lower_mark_eV": -5.3, "upper_mark_eV": -1.3}, "F 2p": {"electrons_per_atom": 5.5, "centre_eV": -3.71, "lower_mark_eV": -4.8, "upper_mark_eV": -2.9}}, "shares_within_0.3_eV_of_the_valence_band_top_percent": {"Cm 5f": 81, "O 2p": 12, "F 2p": 4, "Mo 4d": 1, "Cm 6d": 1, "the rest": 1}, "shares_within_0.3_eV_of_the_conduction_band_bottom_percent": {"Mo 4d": 64, "O 2p": 25, "Cm 6d": 3, "Cm 5f": 2, "the rest": 6}, "shares_of_the_highest_filled_state_percent": {"Cm 5f": 80, "F 2p": 11, "O 2p": 8, "the rest": 1}, "shares_of_the_lowest_empty_state_percent": {"Mo 4d": 69, "O 2p": 20, "Cm 6d": 8, "the rest": 3}}, "ground_state": {"method": "r²SCAN", "program": "our DFT code", "energy_above_hull_meV_per_atom": 18, "magnetic_order": "antiferromagnetic"}, "notes_on_the_results": {"notes": ["The remaining notes are on the crystal's structure and ground state.", "The ground state's band edges weren't searched for again with spin–orbit coupling, so its gap with that may be too wide."]}, "run_times": {"this_property": ["Our DFT code, r²SCAN single point with density of states (44 atoms, 36 k-points, 315-point k-mesh for the density of states, spin-polarised): 4.8 min on 16 vCPUs (Intel Xeon)."]}}